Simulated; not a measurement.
{"material": "Fm-3m LaSb(100) on Fd-3m ZnAl₂S₄(100)", "family": "metals on semiconductors and insulators", "design": {"substrate": "ZnAl2S4", "film": "LaSb", "fit": 1}, "method": "One abrupt interface between two stoichiometric slabs in vacuum, at 0 K, with the film strained to the substrate. Indices are on the axes of each space group's standard setting. Each crystal was relaxed beforehand in r²SCAN+rVV10 in VASP. The learned potential PET-MAD ranked its faces and endings, and with D3 chose the arrangement, and but for magnetic metals and some other magnets set the film's thinning and inner displacements and each slab's far face, which DFT holds as they are. r²SCAN+rVV10 in our DFT code (PAW, 480 eV, dipole correction) relaxed up to 6 Å on each side of the interface, and the same atoms of each slab alone, for up to three pairs of endings. The values are those of the pair with the highest work of separation less the cost of its two cuts, which is the potential's less what the bare slabs gain in DFT. A further search with PET-MAD and D3 then tried ZnAl₂S₄(100) ending in a chessboard of its tetrahedral cations, which needs a doubled cell. Its best pair of endings was relaxed in the same way, with its next if that was within 0.5 J/m², unless the potential put them over 1.5 J/m² behind the first search's best. They're ranked against single points of the first search's leading pair on that build, whose relaxed bare film they use where they share it. In that ranking the cuts' costs are from the bare slabs' DFT energies, with the potential's allowance for one face of a slab having relaxed more than the other. Any lead of under 0.4 J/m² then counts as a tie. Band edges are those of the unstrained bulk crystals in HSE06, plus any spin–orbit shift, lined up by the atoms' potentials in each slab's middle, and followed to the interface along any field there. The spin–orbit shifts of ZnAl₂S₄ are from r²SCAN in VASP.", "check_against_measurements": {"summary": "The barriers were compared with published measurements on 249 pairs, whatever face was measured and with a pair's two barriers related by its measured gap, and were 0.45 eV off for electrons and 0.53 for holes (root mean square), with the largest misses on wide gaps. Their differences between two substrates under one metal beat predicting none, though for electrons only narrowly without the gaps of over 5 eV, but those between two metals on one substrate didn't: they were 0.44 eV off against 0.38, though 70% of those measured at 0.2 eV or more had the right sign. The works were compared with those of 62 pairs, mostly from liquid drops on ceramics or glass and then raised by 28% (the median by which the solid metals' calculated surface energies exceed their liquids' measured surface tensions), and were 0.76 J/m² too high on average, most of all on nitrides, SiC and diamond, and their differences were worse than predicting none (1.04 against 0.54 J/m²). The dipole is unchecked. Where two metals' barriers were calculated to differ by 0.65 eV or more, the measured difference was typically a third of that, so a ranking of metals is the calculation's, and may not hold in real contacts. The 25 electron barriers that were calculated at 0.6 eV or less, with 1.5 eV or more for holes, were 0.5 eV too low on average. About a fifth of the library was added after this comparison: most of its magnets, ordered alloys and semimetals, every crystal of over 24 atoms, and those with Pr, Nd or a noble gas. Eleven electron barriers with those metals, seven of them Cr's, were then 0.77 eV off, or 0.43 without Cr on BN, which was 2.2 eV too low. Three more were stopped unfinished.", "properties": {"electron barrier": {"bar": "missed, with an error in a change of substrate of 0.63 eV, against a bar of 0.40 and 1.31 for predicting no change", "least_change_taken_as_resolved": "0.65 eV"}, "hole barrier": {"bar": "missed, with an error in a change of substrate of 0.80 eV, against a bar of 0.40 and 1.71 for predicting no change", "least_change_taken_as_resolved": "0.8 eV"}}, "failed": {"a barrier's change between two metals on one substrate": "an error of 0.44 eV, against a bar of 0.40 and 0.38 for predicting no change", "work of separation": "an error in a change of 1.04 J/m², against a bar of 0.45 and 0.54 for predicting no change"}}, "known_limit": "Against measurements of liquid metals on crystals with a gap, this method's works of separation did worse than predicting no change. They are those of ideal, clean faces, and can be many times the measured ones, above all on diamond, SiC and nitrides. Our DFT code often warns that a k-mesh, which is shifted off Γ, lacks the crystal's symmetry. For 107 bulk crystals with that warning, the HSE06 gaps were within 0.1 eV of VASP's. Its effect on the slabs is untested.", "warnings": ["Nothing tests how far the two crystals would react in time, or whether this interface could be grown. Other faces, endings or oxygen contents can give very different values."], "caution": "Some of these results are doubtful; see the notes after them.", "substrate": {"formula": "ZnAl2S4", "space_group": "Fd-3m", "lattice_lengths_A": [9.982, 9.982, 9.982], "face": "(100)", "cells_in_the_ending": 2, "outer_planes_before_relaxing": "Zn, Al₄S₈ at 1.2 Å, Zn₂ at 2.5 Å", "on_the_relaxed_bare_face": "each element's outermost atom lies at a depth of 0.0 Å for S, 0.0 Å for Zn and 0.5 Å for Al", "hse06_gap_eV": 3.41, "r2scan_rvv10_gap_without_spin_orbit_coupling_eV": 2.88, "spin_orbit_coupling_included": true, "bare_ionisation_energy_eV": 7.0, "bare_electron_affinity_eV": 3.59}, "film": {"formula": "LaSb", "space_group": "Fm-3m", "lattice_lengths_A": [6.539, 6.539, 6.539], "face": "(100)", "cells_in_the_ending": 1, "outer_planes_before_relaxing": "LaSb, LaSb at 3.3 Å", "on_the_relaxed_bare_face": "each element's outermost atom lies at a depth of 0.0 Å for Sb and 0.1 Å for La", "note": "The lattice lengths are the unstrained crystal's, and the bare levels the strained film's.", "bare_work_function_eV": 3.76}, "fit": "5 cells of LaSb(100) on 2 of ZnAl₂S₄(100), with [031] along [001], in 99.6 Å² and 152 atoms; the film is strained by −3.5% and −3.5% in the plane and +0.6% along its normal", "values": {"electron_barrier_eV": 0.86, "hole_barrier_eV": 2.56, "work_of_separation_J_per_m2": 0.72, "shortest_distance_across_A": 2.5, "interface_dipole_eV": -0.68}, "standard_errors": {}, "definitions": {"electron_barrier_eV": "The substrate's conduction edge less the Fermi level.", "hole_barrier_eV": "The Fermi level less the substrate's valence edge.", "work_of_separation_J_per_m2": "The energy to part the interface into two relaxed slabs, with the film still strained.", "shortest_distance_across_A": "The shortest distance between an atom of the substrate and one of the film.", "interface_dipole_eV": "How far joining raises the film's levels against the substrate's, from where a common vacuum level puts them."}, "search": ["the learned potential PET-MAD, with D3's dispersion, relaxed 32 placings in its first search and 32 more in its further one, and has a work of separation of 0.75 J/m² for the reported placing", "ZnAl₂S₄(100) is made neutral by a partly filled outer plane, and ends, before relaxing and in 2 cells of its face, in Zn, Al₄S₈ at 1.2 Å, Zn₂ at 2.5 Å", "LaSb ends, before relaxing and in one cell of its face, in LaSb, LaSb at 3.3 Å"], "other_endings": ["in the same functional, on the earlier build, with ZnAl₂S₄ ending in AlS₂, Zn at 1.3 Å, Al₂S₄ at 2.6 Å (the cut goes through a plane of Al₂S₄, and leaves it partly filled, with AlS₂) (in 1 cell of its face), which ranks 0.69 J/m² behind: electron barrier 0.43 eV, hole barrier 2.98 eV, dipole −1.64 eV and work of separation 0.39 J/m², with a bare ionisation energy of 8.39 eV for ZnAl₂S₄ and Sb–Al nearest across (its joined cell's furthest atom, of S, moved 1.24 Å; less sure, for a rearranged joined cell and a rearranged bare slab)"], "bonding": "shortest distance across 2.50 Å (Sb–Zn, the film's atom first); contacts within 1.17 times their covalent radii and 0.7 Å of both atoms' shortest: Sb–Zn 1.0 per nm² at 2.50 Å, La–S 4.0 per nm² at 3.05–3.13 Å", "structure": {"cell_A": [[7.058, 7.058, 0.0], [-7.058, 7.058, 0.0], [0.0, 0.0, 44.8]], "symbols": "Zn S S S S Al Al Al Al S S S S Zn Zn S S S S Al Al Al Al S S S S Zn Zn S S S S Al Al Al Al S S S S Zn Zn S S S S Al Al Al Al S S S S Zn Zn S S S S Al Al Al Al S S S S Zn Zn S S S S Al Al Al Al S S S S Zn Zn S S S S Al Al Al Al S S S S Zn Zn S S S S Al Al Al Al S S S S Zn La Sb La Sb La Sb La Sb La Sb La Sb La Sb La Sb La Sb La Sb La Sb La Sb La Sb La Sb La Sb La Sb La Sb La Sb La Sb La Sb", "substrate_atoms": 112, "positions_from_the_learned_potential_A": [[3.53, 7.01, 7.04], [-1.59, 3.46, 7.0], [1.58, 10.51, 6.99], [-1.59, 10.66, 7.0], [1.59, 3.6, 6.99], [-0.13, 5.15, 7.51], [0.13, 1.91, 7.51], [0.13, 12.21, 7.51], [-0.14, 8.97, 7.51], [-5.47, 7.06, 7.32], [-1.59, 7.06, 7.32], [1.42, 7.05, 7.22], [5.64, 7.06, 7.21], [-3.53, 3.55, 8.29], [-3.53, 10.56, 8.3], [-0.0, 8.69, 9.78], [0.0, 12.49, 9.78], [0.01, 1.63, 9.78], [-0.01, 5.43, 9.78], [5.31, 7.06, 9.77], [1.74, 7.06, 9.77], [-1.82, 7.06, 9.67], [-5.24, 7.06, 9.67], [-3.53, 5.39, 9.8], [3.53, 8.68, 9.75], [3.53, 5.43, 9.75], [-3.53, 8.73, 9.81], [0.0, 10.59, 11.06], [-0.0, 3.53, 11.06], [1.89, 7.06, 12.14], [-1.89, 7.06, 12.14], [-5.16, 7.06, 12.14], [5.16, 7.06, 12.14], [3.53, 8.82, 12.23], [3.53, 5.29, 12.23], [-3.53, 8.82, 12.23], [-3.53, 5.29, 12.23], [-1.89, 10.59, 12.33], [1.89, 10.59, 12.33], [-1.89, 3.53, 12.33], [1.89, 3.53, 12.33], [0.0, 7.06, 13.48], [0.0, 0.0, 13.48], [-3.53, 5.16, 14.64], [-3.53, 8.95, 14.64], [3.53, 5.16, 14.64], [3.53, 8.95, 14.64], [1.76, 3.53, 14.73], [-1.76, 3.53, 14.73], [1.76, 10.59, 14.73], [-1.76, 10.59, 14.73], [0.0, 8.95, 14.82], [0.0, 5.16, 14.82], [-0.0, 1.89, 14.82], [0.0, 12.22, 14.82], [-3.53, 7.06, 15.98], [3.53, 7.06, 15.98], [-1.63, 3.53, 17.13], [1.63, 10.59, 17.13], [-1.63, 10.59, 17.13], [1.63, 3.53, 17.13], [0.0, 5.29, 17.23], [0.0, 1.76, 17.23], [0.0, 12.35, 17.23], [-0.0, 8.82, 17.23], [-5.42, 7.06, 17.32], [-1.63, 7.06, 17.32], [1.63, 7.06, 17.32], [5.42, 7.06, 17.32], [-3.53, 3.53, 18.47], [3.53, 3.53, 18.47], [0.0, 8.69, 19.63], [0.0, 12.48, 19.63], [0.0, 1.63, 19.63], [0.0, 5.42, 19.63], [5.29, 7.06, 19.72], [1.76, 7.06, 19.72], [-1.76, 7.06, 19.72], [-5.29, 7.06, 19.72], [-3.53, 5.42, 19.81], [3.53, 8.69, 19.81], [3.53, 5.42, 19.81], [-3.53, 8.69, 19.81], [0.0, 10.59, 20.99], [0.0, 3.53, 20.86], [1.86, 7.05, 22.15], [-1.9, 7.05, 22.16], [-5.15, 7.07, 22.16], [5.2, 7.07, 22.15], [3.47, 8.78, 22.22], [3.59, 5.34, 22.22], [-3.47, 8.84, 22.19], [-3.58, 5.29, 22.2], [-1.86, 10.61, 22.38], [1.86, 10.56, 22.39], [-1.95, 3.51, 22.08], [1.95, 3.56, 22.08], [-0.03, 7.08, 23.56], [-7.02, 7.02, 23.54], [-3.48, 5.06, 24.64], [-3.58, 9.07, 24.65], [3.43, 5.21, 24.64], [3.63, 8.91, 24.63], [1.63, 3.66, 24.29], [-1.63, 3.39, 24.29], [1.76, 10.47, 24.86], [-1.76, 10.72, 24.85], [-0.08, 8.93, 24.98], [-0.13, 5.08, 24.79], [0.12, 1.96, 24.75], [0.09, 12.25, 24.98], [-3.51, 7.06, 25.66], [-3.48, 7.07, 37.64], [2.17, 2.84, 37.81], [2.17, 2.83, 34.47], [-3.48, 7.07, 34.46], [-3.48, 7.07, 31.28], [2.16, 2.83, 31.19], [2.05, 2.79, 27.96], [-3.48, 7.08, 28.16], [0.76, 5.66, 37.64], [-0.65, 8.48, 37.81], [-0.65, 8.48, 34.47], [0.76, 5.66, 34.46], [0.78, 5.68, 31.22], [-0.66, 8.51, 31.21], [-0.56, 8.49, 27.9], [0.9, 5.72, 28.08], [2.17, 9.9, 37.64], [0.76, 12.72, 37.81], [0.76, 12.71, 34.47], [2.17, 9.89, 34.46], [2.19, 9.88, 31.11], [0.75, 12.7, 31.19], [0.66, 12.74, 27.88], [2.23, 10.0, 27.83], [-0.65, 1.43, 37.64], [-2.07, 4.25, 37.81], [-2.06, 4.24, 34.47], [-0.66, 1.42, 34.46], [-0.68, 1.41, 31.22], [-2.06, 4.27, 31.18], [-1.94, 4.33, 27.92], [-0.8, 1.4, 28.08], [-2.06, 11.31, 37.64], [3.58, 7.07, 37.81], [3.58, 7.06, 34.47], [-2.07, 11.3, 34.46], [-2.08, 11.33, 31.11], [3.58, 7.08, 31.2], [3.58, 7.08, 27.1], [-2.14, 11.22, 27.84]], "relaxed_positions_A": [[3.53, 7.01, 7.04], [-1.59, 3.46, 7.0], [1.58, 10.51, 6.99], [-1.59, 10.66, 7.0], [1.59, 3.6, 6.99], [-0.13, 5.15, 7.51], [0.13, 1.91, 7.51], [0.13, 12.21, 7.51], [-0.14, 8.97, 7.51], [-5.47, 7.06, 7.32], [-1.59, 7.06, 7.32], [1.42, 7.05, 7.22], [5.64, 7.06, 7.21], [-3.53, 3.55, 8.29], [-3.53, 10.56, 8.3], [-0.0, 8.69, 9.78], [0.0, 12.49, 9.78], [0.01, 1.63, 9.78], [-0.01, 5.43, 9.78], [5.31, 7.06, 9.77], [1.74, 7.06, 9.77], [-1.82, 7.06, 9.67], [-5.24, 7.06, 9.67], [-3.53, 5.39, 9.8], [3.53, 8.68, 9.75], [3.53, 5.43, 9.75], [-3.53, 8.73, 9.81], [0.0, 10.59, 11.06], [-0.0, 3.53, 11.06], [1.89, 7.06, 12.14], [-1.89, 7.06, 12.14], [-5.16, 7.06, 12.14], [5.16, 7.06, 12.14], [3.53, 8.82, 12.23], [3.53, 5.29, 12.23], [-3.53, 8.82, 12.23], [-3.53, 5.29, 12.23], [-1.89, 10.59, 12.33], [1.89, 10.59, 12.33], [-1.89, 3.53, 12.33], [1.89, 3.53, 12.33], [0.0, 7.06, 13.48], [0.0, 0.0, 13.48], [-3.53, 5.16, 14.64], [-3.53, 8.95, 14.64], [3.53, 5.16, 14.64], [3.53, 8.95, 14.64], [1.76, 3.53, 14.73], [-1.76, 3.53, 14.73], [1.76, 10.59, 14.73], [-1.76, 10.59, 14.73], [0.0, 8.95, 14.82], [0.0, 5.16, 14.82], [0.0, 1.89, 14.82], [0.0, 12.22, 14.82], [-3.53, 7.06, 15.98], [3.53, 7.06, 15.98], [-1.63, 3.53, 17.13], [1.63, 10.59, 17.13], [-1.63, 10.59, 17.13], [1.63, 3.53, 17.13], [0.0, 5.29, 17.23], [0.0, 1.76, 17.23], [0.0, 12.35, 17.23], [0.0, 8.82, 17.23], [-5.42, 7.06, 17.32], [-1.63, 7.06, 17.32], [1.63, 7.06, 17.32], [5.42, 7.06, 17.32], [-3.53, 3.53, 18.47], [3.53, 3.53, 18.47], [0.0, 8.69, 19.63], [0.0, 12.48, 19.63], [0.0, 1.63, 19.63], [0.0, 5.42, 19.63], [5.29, 7.06, 19.72], [1.76, 7.06, 19.72], [-1.76, 7.06, 19.72], [-5.29, 7.06, 19.72], [-3.53, 5.42, 19.81], [3.53, 8.69, 19.81], [3.53, 5.42, 19.81], [-3.53, 8.69, 19.81], [-0.0, 10.59, 21.0], [0.0, 3.53, 20.89], [1.86, 7.05, 22.15], [-1.9, 7.05, 22.15], [-5.15, 7.07, 22.15], [5.19, 7.07, 22.15], [3.48, 8.78, 22.24], [3.58, 5.33, 22.25], [-3.48, 8.84, 22.22], [-3.58, 5.29, 22.21], [-1.86, 10.61, 22.39], [1.87, 10.56, 22.39], [-1.95, 3.51, 22.1], [1.95, 3.55, 22.1], [-0.03, 7.08, 23.56], [-7.02, 7.03, 23.55], [-3.48, 5.06, 24.66], [-3.58, 9.06, 24.67], [3.44, 5.2, 24.67], [3.62, 8.92, 24.66], [1.63, 3.65, 24.33], [-1.63, 3.41, 24.32], [1.76, 10.47, 24.86], [-1.75, 10.71, 24.87], [-0.08, 8.94, 25.0], [-0.11, 5.09, 24.78], [0.1, 1.97, 24.76], [0.09, 12.24, 25.0], [-3.51, 7.06, 25.72], [-3.49, 7.07, 37.78], [2.16, 2.84, 37.94], [2.16, 2.83, 34.61], [-3.49, 7.07, 34.59], [-3.49, 7.07, 31.4], [2.15, 2.82, 31.3], [2.05, 2.8, 28.08], [-3.49, 7.06, 28.22], [0.75, 5.66, 37.78], [-0.67, 8.49, 37.94], [-0.66, 8.48, 34.61], [0.74, 5.66, 34.59], [0.77, 5.68, 31.33], [-0.67, 8.5, 31.28], [-0.58, 8.49, 27.98], [0.87, 5.7, 28.14], [2.16, 9.9, 37.78], [0.75, 12.72, 37.94], [0.75, 12.71, 34.61], [2.16, 9.89, 34.59], [2.17, 9.87, 31.22], [0.75, 12.7, 31.28], [0.66, 12.7, 27.97], [2.22, 9.97, 27.85], [-0.66, 1.43, 37.78], [-2.08, 4.25, 37.94], [-2.08, 4.24, 34.61], [-0.67, 1.42, 34.59], [-0.69, 1.39, 31.33], [-2.07, 4.25, 31.3], [-1.97, 4.28, 28.07], [-0.78, 1.38, 28.14], [-2.08, 11.31, 37.78], [3.57, 7.07, 37.94], [3.57, 7.07, 34.61], [-2.08, 11.3, 34.59], [-2.09, 11.32, 31.22], [3.57, 7.07, 31.31], [3.57, 7.07, 27.18], [-2.15, 11.22, 27.86]], "largest_force_eV_per_A": 0.064}, "notes_on_the_results": {"warnings": ["ZnAl₂S₄'s bare levels, and so the dipole, are those of its partly filled plane, and may be far from a real surface's. So may the line-up, where the crystals hardly bond.", "LaSb has few states at its Fermi level, which its faces, strain or doping can therefore move, and it's calculated without spin–orbit coupling.", "The comparison with measurements was made on an earlier build than this pair's runs, and wasn't repeated on theirs."]}, "run_times": ["structure search with the learned potential PET-MAD and D3 (152 atoms): 480 s on 16 vCPUs (AMD EPYC).", "r²SCAN+rVV10 potentials and edges of a bulk crystal in our DFT code (14 atoms): 11 s on 16 vCPUs (Intel Xeon).", "HSE06 band edges of a bulk crystal in our DFT code (14 atoms): 12 s on 16 vCPUs (AMD EPYC).", "r²SCAN+rVV10 relaxation of a slab in our DFT code, 3 runs (40 to 152 atoms): 99 to 543 s each on 16 vCPUs (Intel Xeon).", "r²SCAN+rVV10 single point of a slab in our DFT code (152 atoms): 256 s on 60 vCPUs (AMD EPYC).", "r²SCAN+rVV10 single point of a slab in our DFT code, 2 runs (40 to 112 atoms): 159 to 371 s each on 16 vCPUs (Intel Xeon).", "structure search with the learned potential PET-MAD and D3 (152 atoms): 446 s on 16 vCPUs (AMD EPYC).", "r²SCAN+rVV10 single point of a slab in our DFT code, 2 runs (152 atoms): 287 to 615 s each on 32 vCPUs (AMD EPYC, Intel Xeon).", "r²SCAN+rVV10 single point of a slab in our DFT code, 2 runs (112 atoms): 135 to 202 s each on 16 vCPUs (AMD EPYC, Intel Xeon).", "r²SCAN+rVV10 single point of a slab in our DFT code (40 atoms): 150 s on 8 vCPUs (AMD EPYC).", "potentials and band edges of a bulk crystal in our DFT code, in r²SCAN+rVV10 (14 atoms): 8 s on 16 vCPUs (Intel Xeon).", "r²SCAN+rVV10 relaxation of a slab in our DFT code (152 atoms): 393 s on 16 vCPUs (Intel Xeon).", "r²SCAN+rVV10 relaxation of a slab in our DFT code (112 atoms): 69 s on 8 vCPUs (AMD EPYC).", "energies of bare slabs, with their faces cut and relaxed, in the learned potential PET-MAD with D3 (112 atoms): 114 s on 4 vCPUs (AMD EPYC).", "HSE06 band edges of ZnAl₂S₄, at listed points and over the zone, in our DFT code (14 atoms): 23 s on 16 vCPUs (Intel Xeon)."]}